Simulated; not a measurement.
{"property": "nucleation of a metal on a surface: a small cluster, flat against heaped", "metal": "In", "atoms": 5, "substrate": "bare TaC(100)", "series": ["In clusters on bare TaC(100), by the number of atoms", "Clusters of 5 atoms on bare TaC(100), by the metal", "Clusters of 5 In atoms, by the substrate"], "slab": "The slab was cut from the bulk crystal, with 4 atomic layers. The lowest 2 are held at the bulk's places. Its cell has 104 atoms. ", "method": "Plane-wave PAW DFT, with a dipole correction, a 3×3 k-mesh and 0.15 eV of Gaussian smearing, from which the energies are extrapolated to none. r²SCAN+rVV10 (cutoff 450 eV) chose the structures. RPBE (420 eV) and PBEsol (420 eV) relaxed those again wherever they give a value, with no wider search. All are on r²SCAN+rVV10's lattice. In the DFT code each final energy had a search for lower electronic states with collinear spins, which doesn't try every magnetic order. There is no spin–orbit, zero-point or thermal term, and no vibrations were calculated. The free atom is in each method's lowest state, which needn't be the real atom's.", "search": "The learned potentials PET-MAD-S v1.6.0 and PET-OMat-S v1.0.0 (with D3) and a third one relaxed 470 random, grown and altered starts, and any that split or came within 4.3 Å of its periodic image was dropped. r²SCAN+rVV10 at 450 eV on a 2×2 k-mesh shifted off Γ began to relax 18 of their low structures, and went on with 7, of which 2 had the full settings. A potential also chose some of the relaxations' steps, but every structure here ends on DFT's own forces (at most 0.06 eV/Å, or 0.08 in the other relaxed methods).", "definitions": "A cluster is heaped if an atom sits on top of others, or stands over 1.2 Å above one and clearly further from the slab, so an upright one counts. Any other is called flat, and can be tilted, puckered or even three-dimensional. Either may be a saddle. One under which a bond of the slab has parted counts apart, as reacted. Reactions, alloying and defects weren't searched for. But for their difference, the energies are of the lower of flat and heaped, and a positive binding is a gain.", "known_errors": "This method missed our own marks against measurements. In r²SCAN+rVV10, dimers' binding on metals had a median error of 47% (0.09 eV; always guessing the measured median gives 34%), too strong in 6 of 14, with the right sign in 10 of 11 changes over 0.1 eV. Lone atoms' binding, nearly all on metals, had a median error of 26% (0.53 eV; always guessing the measured median gives 15%), too strong in 21 of 26, with the right sign in 48 of 62 changes over 0.1 eV. Whether the flat cluster of six is the lower gave the observed wetting in 50 of 59 pairs, and wrongly said 'wets' in 9 and 'does not wet' in 0, while guessing that metals alone are wetted gets 50. No nitride, silica or passivated face was among these. A search of twice the effort from another seed, on 25 random pairs of this sort, ended over 0.1 eV lower for 8 of 129 structures and as much higher for 1 (by at most 1.2 eV, or 11% of that one's binding against free atoms). It found 6 forms that the first hadn't, and missed 3. With a denser mesh (and a metal one layer thicker) or a wider sheet, the binding per atom of 12 clusters of four against free atoms moved by at most 0.09 eV (2%). Heaped less flat moved by at most 0.11 eV (10% of its mean size), but for one case whose new search missed the lowest heap, by 2.0 eV.", "energies_eV": {"heaped less flat, for the whole cluster (positive if flat is lower)": {"r²SCAN+rVV10": 0.33, "RPBE": 0.22, "PBEsol": 0.27}, "binding per atom, against lone adatoms": {"r²SCAN+rVV10": 0.34, "RPBE": 0.31, "PBEsol": 0.34}, "binding of the last atom, against a lone adatom": {"r²SCAN+rVV10": 0.22, "RPBE": 0.21, "PBEsol": 0.24}, "binding per atom, against free atoms": {"r²SCAN+rVV10": 2.81, "RPBE": 2.01, "PBEsol": 2.83}, "binding against two clusters, of 3 and 2 atoms": {"r²SCAN+rVV10": 0.29, "RPBE": 0.27, "PBEsol": 0.33}}, "agreement_on_the_sign": {"heaped less flat, for the whole cluster (positive if flat is lower)": "all 3 methods agree", "binding per atom, against lone adatoms": "all 3 methods agree"}, "structures_in_r²SCAN+rVV10": {"surface_cell_ang": [[11.35, 0.0], [0.0, 11.35]], "flat": {"shape": "planar", "raised_atoms": 0, "distances_between_neighbours_ang": [3.19, 3.21, 3.21, 3.23, 3.23], "each_atom's_nearest_in_the_slab_ang": ["C 2.40", "C 2.40", "C 2.43", "C 2.43", "C 2.39"], "heights_over_the_clean_slab's_highest_atom_but_H_ang": [2.33, 2.32, 2.37, 2.38, 2.34], "largest_move_of_a_slab_atom_but_H_ang": 0.08, "bader_charge_e": 0.65, "atoms'_Hirshfeld_moments_muB": [0.0, 0.0, 0.0, 0.0, 0.0], "moment_of_the_cell_muB": 0.0, "work_function_eV": 4.19, "binding_within_the_cluster_lifted_off_and_frozen_eV": 6.03, "binding_of_that_frozen_cluster_to_the_slab_eV": 8.01, "distance_to_its_periodic_image_ang": 6.2, "atoms_from_its_middle_ang": ["In 1.43 -0.15 -0.02", "In -3.03 -1.08 -0.03", "In -1.28 1.61 0.03", "In -0.35 -2.85 0.03", "In 3.22 2.48 -0.01"], "nearest_slab_atoms_ang": ["C 3.15 2.41 -2.40", "C -2.96 -1.08 -2.42", "C 1.41 -0.20 -2.42", "C -0.34 -2.82 -2.40", "C -1.22 1.55 -2.40", "Ta -5.16 -1.52 -2.49", "Ta 5.35 2.86 -2.50", "Ta 3.62 0.22 -2.48", "Ta 0.95 2.01 -2.49", "Ta 2.71 4.62 -2.49", "Ta -1.67 3.75 -2.49", "Ta -3.43 1.13 -2.50", "Ta -0.78 -0.64 -2.49", "Ta -2.55 -3.30 -2.50", "Ta 0.10 -5.02 -2.49", "Ta 1.88 -2.41 -2.49"]}, "heaped": {"shape": "three-dimensional", "raised_atoms": 1, "distances_between_neighbours_ang": [3.04, 3.04, 3.04, 3.04, 3.47, 3.47, 3.47, 3.47], "each_atom's_nearest_in_the_slab_ang": ["C 2.38", "C 2.38", "C 2.38", "C 2.38", "Ta 4.18"], "heights_over_the_clean_slab's_highest_atom_but_H_ang": [2.3, 2.3, 2.3, 2.3, 4.1], "largest_move_of_a_slab_atom_but_H_ang": 0.09, "bader_charge_e": 0.48, "atoms'_Hirshfeld_moments_muB": [0.0, 0.0, 0.0, 0.0, 0.0], "moment_of_the_cell_muB": 0.0, "work_function_eV": 4.16, "binding_within_the_cluster_lifted_off_and_frozen_eV": 6.73, "binding_of_that_frozen_cluster_to_the_slab_eV": 6.98, "distance_to_its_periodic_image_ang": 6.6, "atoms_from_its_middle_ang": ["In 0.48 -2.41 -0.36", "In 2.41 0.48 -0.36", "In -0.48 2.41 -0.36", "In -2.41 -0.48 -0.36", "In 0.00 0.00 1.44"], "nearest_slab_atoms_ang": ["C 0.43 -2.18 -2.73", "C 2.17 0.43 -2.73", "C -0.43 2.18 -2.73", "C -2.18 -0.43 -2.73", "Ta 4.39 0.89 -2.78", "Ta -0.89 4.39 -2.78", "Ta 0.89 -4.39 -2.78", "Ta -4.39 -0.89 -2.78", "Ta 2.66 -1.77 -2.81", "Ta -1.77 -2.66 -2.81", "Ta 1.77 2.66 -2.81", "Ta -2.66 1.77 -2.81"]}}, "lone_adatom": {"binding_against_the_free_atom_eV": {"r²SCAN+rVV10": 2.47, "RPBE": 1.7, "PBEsol": 2.49}, "in_r²SCAN+rVV10": {"each_atom's_nearest_in_the_slab_ang": ["C 2.32"], "heights_over_the_clean_slab's_highest_atom_but_H_ang": [2.26], "largest_move_of_a_slab_atom_but_H_ang": 0.07, "bader_charge_e": 0.11, "atoms'_Hirshfeld_moments_muB": [0.0], "moment_of_the_cell_muB": 0.0, "work_function_eV": 3.94}}, "free_atom's_unpaired_electrons": {"r²SCAN+rVV10": 1.0, "RPBE": 1.0, "PBEsol": 1.0}, "clean_slab_in_r²SCAN+rVV10": {"work_function_eV": 3.57}, "other_runs": "Those of the lone adatom, the clean slab and the other references are in this pair's record of two atoms, and each smaller cluster's in its own.", "run_times": ["relaxations with a learned potential, and not DFT, 4 runs (109 atoms): 1 to 19 s each on one shared H100.", "search for a cluster's structures on the learned potential PET-MAD-S v1.6.0 (109 atoms): 436 s on 8 vCPUs (AMD EPYC).", "search for a cluster's structures on the learned potential PET-OMat-S v1.0.0 (109 atoms): 293 s on 8 vCPUs (Intel Xeon).", "r²SCAN+rVV10 points of a first look at a cluster, in the DFT code, 5 runs (109 atoms): 12 to 18 s each on one H100.", "r²SCAN+rVV10 points of a first look at a cluster (first steps chosen on PET-MAD-S v1.6.0, corrected to them), in the DFT code, 5 runs (109 atoms): 20 to 33 s each on one H100.", "r²SCAN+rVV10 points of a first look at a cluster (first steps chosen on PET-OMat-S v1.0.0, corrected to them), in the DFT code, 8 runs (109 atoms): 18 to 33 s each on one H100.", "r²SCAN+rVV10 points that relax a cluster (first steps chosen on PET-OMat-S v1.0.0, corrected to them), in the DFT code, 4 runs (109 atoms): 15 to 39 s each on one H100.", "r²SCAN+rVV10 points that relax a cluster (first steps chosen on PET-MAD-S v1.6.0, corrected to them), in the DFT code (109 atoms): 32 s on one H100.", "r²SCAN+rVV10 points that relax a cluster, with the search for lower states (first steps chosen on PET-MAD-S v1.6.0, corrected to them), in the DFT code, 2 runs (109 atoms): 59 to 60 s each on one H100.", "RPBE points that relax a cluster, with the search for lower states (first steps chosen on PET-MAD-S v1.6.0, corrected to them), in the DFT code, 2 runs (109 atoms): 42 to 73 s each on one H100.", "PBEsol points that relax a cluster, with the search for lower states (first steps chosen on PET-MAD-S v1.6.0, corrected to them), in the DFT code, 2 runs (109 atoms): 37 s each on one H100.", "r²SCAN+rVV10 single points of a cluster lifted off its slab, with the search for lower states, in the DFT code, 2 runs (5 atoms): 12 to 13 s each on one H100."]}